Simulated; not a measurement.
{"material": "P6/mmm LaZn₅(0001) on Fm-3m ZrO₂(111)", "family": "metals on semiconductors and insulators", "design": {"substrate": "ZrO2 Fm-3m", "film": "LaZn5", "fit": 1}, "method": "One abrupt interface between two stoichiometric slabs in vacuum, at 0 K, with the film strained to the substrate. Indices are on the axes of each space group's standard setting. Each crystal was relaxed beforehand in r²SCAN+rVV10 in VASP. The learned potential PET-MAD ranked its faces and endings, and with D3 chose the arrangement, and but for magnetic metals and some other magnets set the film's thinning and inner displacements and each slab's far face, which DFT holds as they are. r²SCAN+rVV10 in our DFT code (PAW, 480 eV, dipole correction) relaxed up to 6 Å on each side of the interface, and the same atoms of each slab alone, for up to three pairs of endings. The values are those of the pair with the highest work of separation less the cost of its two cuts, which is the potential's less what the bare slabs gain in DFT. Band edges are those of the unstrained bulk crystals in HSE06, plus any spin–orbit shift from r²SCAN in VASP, lined up by the atoms' potentials in each slab's middle, and followed to the interface along any field there.", "check_against_measurements": {"summary": "The barriers were compared with published measurements on 249 pairs, whatever face was measured and with a pair's two barriers related by its measured gap, and were 0.45 eV off for electrons and 0.53 for holes (root mean square), with the largest misses on wide gaps. Their differences between two substrates under one metal beat predicting none, though for electrons only narrowly without the gaps of over 5 eV, but those between two metals on one substrate didn't: they were 0.44 eV off against 0.38, though 70% of those measured at 0.2 eV or more had the right sign. The works were compared with those of 62 pairs, mostly from liquid drops on ceramics or glass and then raised by 28% (the median by which the solid metals' calculated surface energies exceed their liquids' measured surface tensions), and were 0.76 J/m² too high on average, most of all on nitrides, SiC and diamond, and their differences were worse than predicting none (1.04 against 0.54 J/m²). The dipole is unchecked. Where two metals' barriers were calculated to differ by 0.65 eV or more, the measured difference was typically a third of that, so a ranking of metals is the calculation's, and may not hold in real contacts. The 25 electron barriers that were calculated at 0.6 eV or less, with 1.5 eV or more for holes, were 0.5 eV too low on average. About a fifth of the library was added after this comparison: most of its magnets, ordered alloys and semimetals, every crystal of over 24 atoms, and those with Pr, Nd or a noble gas. Eleven electron barriers with those metals, seven of them Cr's, were then 0.77 eV off, or 0.43 without Cr on BN, which was 2.2 eV too low. Three more were stopped unfinished.", "properties": {"electron barrier": {"bar": "missed, with an error in a change of substrate of 0.63 eV, against a bar of 0.40 and 1.31 for predicting no change", "least_change_taken_as_resolved": "0.65 eV"}, "hole barrier": {"bar": "missed, with an error in a change of substrate of 0.80 eV, against a bar of 0.40 and 1.71 for predicting no change", "least_change_taken_as_resolved": "0.8 eV"}}, "failed": {"a barrier's change between two metals on one substrate": "an error of 0.44 eV, against a bar of 0.40 and 0.38 for predicting no change", "work of separation": "an error in a change of 1.04 J/m², against a bar of 0.45 and 0.54 for predicting no change"}}, "known_limit": "Against measurements of liquid metals on crystals with a gap, this method's works of separation did worse than predicting no change. They are those of ideal, clean faces, and can be many times the measured ones, above all on diamond, SiC and nitrides. Our DFT code often warns that a k-mesh, which is shifted off Γ, lacks the crystal's symmetry. For 107 bulk crystals with that warning, the HSE06 gaps were within 0.1 eV of VASP's. Its effect on the slabs is untested.", "warnings": ["Nothing tests how far the two crystals would react in time, or whether this interface could be grown. Other faces, endings or oxygen contents can give very different values."], "substrate": {"formula": "ZrO2", "space_group": "Fm-3m", "lattice_lengths_A": [5.081, 5.081, 5.081], "face": "(111)", "cells_in_the_ending": 1, "outer_planes_before_relaxing": "O, Zr at 0.7 Å, O at 1.5 Å, O at 2.9 Å", "on_the_relaxed_bare_face": "each element's outermost atom lies at a depth of 0.0 Å for O and 0.8 Å for Zr", "hse06_gap_eV": 5.0, "r2scan_rvv10_gap_without_spin_orbit_coupling_eV": 3.89, "spin_orbit_coupling_included": true, "bare_ionisation_energy_eV": 7.88, "bare_electron_affinity_eV": 2.89}, "film": {"formula": "LaZn5", "space_group": "P6/mmm", "lattice_lengths_A": [5.41, 5.41, 4.183], "face": "(0001)", "cells_in_the_ending": 1, "outer_planes_before_relaxing": "LaZn₂, Zn₃ at 2.1 Å", "on_the_relaxed_bare_face": "each element's outermost atom lies at a depth of 0.0 Å for Zn and 0.1 Å for La", "note": "The lattice lengths are the unstrained crystal's, and the bare levels the strained film's.", "bare_work_function_eV": 3.79}, "fit": "3 cells of LaZn₅(0001) on 7 of ZrO₂(111), with [01-10] along [2-31], in 78.2 Å² and 201 atoms; the film is strained by +1.4% and +1.4% in the plane and −1.3% along its normal", "values": {"electron_barrier_eV": 0.52, "hole_barrier_eV": 4.48, "work_of_separation_J_per_m2": 0.86, "shortest_distance_across_A": 2.35, "interface_dipole_eV": 0.39}, "standard_errors": {}, "definitions": {"electron_barrier_eV": "The substrate's conduction edge less the Fermi level.", "hole_barrier_eV": "The Fermi level less the substrate's valence edge.", "work_of_separation_J_per_m2": "The energy to part the interface into two relaxed slabs, with the film still strained.", "shortest_distance_across_A": "The shortest distance between an atom of the substrate and one of the film.", "interface_dipole_eV": "How far joining raises the film's levels against the substrate's, from where a common vacuum level puts them."}, "search": ["the learned potential PET-MAD, with D3's dispersion, relaxed 32 placings of 2 pairs of endings, and has a work of separation of 1.33 J/m² for this one", "ZrO₂ ends, before relaxing and in one cell of its face, in O, Zr at 0.7 Å, O at 1.5 Å, O at 2.9 Å", "LaZn₅ ends, before relaxing and in one cell of its face, in LaZn₂, Zn₃ at 2.1 Å"], "other_endings": ["in the same DFT with LaZn₅ ending in Zn₃, LaZn₂ at 2.1 Å, which ranks 0.06 J/m² behind: electron barrier 0.67 eV, hole barrier 4.33 eV, dipole +1.00 eV and work of separation 0.80 J/m², with a bare work function of 4.55 eV for LaZn₅ and Zn–O nearest across (its joined cell's furthest atom, of Zn, moved 1.17 Å)"], "bonding": "shortest distance across 2.35 Å (La–O, the film's atom first); contacts within 1.17 times their covalent radii and 0.7 Å of both atoms' shortest: La–O 3.8 per nm² at 2.35 Å", "structure": {"cell_A": [[-1.796, 9.334, 0.0], [-7.185, -6.223, 0.0], [0.0, 0.0, 46.08]], "symbols": "O Zr O O Zr O O Zr O O Zr O O Zr O O Zr O O Zr O O Zr O O Zr O O Zr O O Zr O O Zr O O Zr O O Zr O O Zr O O Zr O O Zr O O Zr O O Zr O O Zr O O Zr O O Zr O O Zr O O Zr O O Zr O O Zr O O Zr O O Zr O O Zr O O Zr O O Zr O O Zr O O Zr O O Zr O O Zr O O Zr O O Zr O O Zr O O Zr O O Zr O O Zr O O Zr O O Zr O O Zr O O Zr O O Zr O O Zr O O Zr O O Zr O Zn Zn Zn La Zn Zn Zn Zn Zn La Zn Zn Zn Zn Zn La Zn Zn Zn Zn Zn La Zn Zn Zn Zn Zn La Zn Zn Zn Zn Zn La Zn Zn Zn Zn Zn La Zn Zn Zn Zn Zn La Zn Zn Zn Zn Zn La Zn Zn", "substrate_atoms": 147, "positions_from_the_learned_potential_A": [[-5.39, -1.04, 6.98], [-5.39, -3.12, 7.77], [-3.59, -2.08, 8.51], [-5.39, -3.11, 9.92], [-3.6, -2.08, 10.67], [-5.39, -1.04, 11.39], [-3.59, -2.07, 12.86], [-5.39, -1.04, 13.6], [-5.39, -3.11, 14.33], [-5.39, -1.04, 15.8], [-5.39, -3.11, 16.53], [-3.59, -2.07, 17.26], [-5.39, -3.11, 18.73], [-3.59, -2.07, 19.46], [-5.39, -1.04, 20.2], [-3.63, -2.08, 21.74], [-5.43, -1.03, 22.38], [-5.51, -3.2, 23.21], [-5.53, -1.21, 24.75], [-5.2, -3.25, 25.36], [-3.51, -2.14, 26.06], [-7.18, 2.07, 6.98], [-7.19, -0.01, 7.77], [-5.39, 1.04, 8.51], [-7.18, -0.0, 9.92], [-5.39, 1.03, 10.67], [-7.18, 2.07, 11.39], [-5.39, 1.04, 12.86], [-7.19, 2.07, 13.6], [-7.19, 0.0, 14.33], [-7.19, 2.07, 15.8], [-7.19, 0.0, 16.53], [-5.39, 1.04, 17.26], [-7.19, 0.0, 18.73], [-5.39, 1.04, 19.46], [-7.19, 2.07, 20.2], [-5.39, 1.04, 21.66], [-7.16, 2.11, 22.38], [-7.11, 0.11, 23.21], [-7.27, 2.28, 24.73], [-7.21, 0.14, 25.31], [-5.39, 1.04, 26.0], [-3.59, 2.07, 6.98], [-3.59, -0.01, 7.77], [-1.79, 1.04, 8.51], [-3.59, -0.0, 9.92], [-1.8, 1.03, 10.67], [-3.59, 2.07, 11.39], [-1.8, 1.04, 12.86], [-3.59, 2.07, 13.6], [-3.59, 0.0, 14.33], [-3.59, 2.07, 15.8], [-3.59, 0.0, 16.53], [-1.8, 1.04, 17.26], [-3.59, 0.0, 18.73], [-1.8, 1.04, 19.46], [-3.59, 2.07, 20.2], [-1.84, 1.01, 21.68], [-3.58, 2.03, 22.38], [-3.72, 0.0, 23.21], [-3.37, 2.04, 24.74], [-3.7, -0.08, 25.3], [-2.03, 0.37, 26.52], [-5.39, 5.19, 6.98], [-5.39, 3.1, 7.77], [-3.59, 4.15, 8.51], [-5.39, 3.11, 9.92], [-3.6, 4.15, 10.67], [-5.39, 5.18, 11.39], [-3.59, 4.15, 12.86], [-5.39, 5.19, 13.6], [-5.39, 3.11, 14.33], [-5.39, 5.19, 15.8], [-5.39, 3.11, 16.53], [-3.59, 4.15, 17.26], [-5.39, 3.11, 18.73], [-3.59, 4.15, 19.46], [-5.39, 5.19, 20.2], [-3.56, 4.12, 21.74], [-5.39, 5.19, 22.35], [-5.33, 3.01, 23.2], [-5.4, 5.15, 24.47], [-5.26, 3.06, 25.3], [-3.57, 4.26, 26.04], [-7.18, -4.15, 6.98], [-1.8, 9.33, 7.77], [-7.18, 4.15, 8.51], [-8.98, 3.11, 9.92], [-7.19, 4.15, 10.67], [-7.18, -4.15, 11.39], [-7.19, 4.15, 12.86], [-7.19, -4.15, 13.6], [-0.0, 0.0, 14.33], [-7.19, -4.15, 15.8], [-0.0, 0.0, 16.53], [-7.19, 4.15, 17.26], [-0.0, 0.0, 18.73], [-7.19, 4.15, 19.46], [-7.19, -4.15, 20.2], [-7.14, 4.13, 21.68], [-7.18, -4.15, 22.29], [-7.21, -6.07, 23.21], [-7.18, -4.14, 25.29], [-0.22, -0.09, 25.34], [-6.49, 4.27, 26.53], [-1.79, 5.19, 6.98], [-1.8, 3.1, 7.77], [-7.18, -2.08, 8.51], [-1.8, 3.11, 9.92], [-7.19, -2.08, 10.67], [-1.8, 5.18, 11.39], [-7.19, -2.07, 12.86], [-1.8, 5.19, 13.6], [-1.8, 3.11, 14.33], [-1.8, 5.19, 15.8], [-1.8, 3.11, 16.53], [-7.19, -2.07, 17.26], [-1.8, 3.11, 18.73], [-7.19, -2.07, 19.46], [-1.8, 5.19, 20.2], [-7.19, -2.02, 21.68], [-1.81, 5.18, 22.35], [-1.65, 3.06, 23.21], [-1.75, 5.2, 24.47], [-1.77, 3.35, 25.34], [-7.64, -1.54, 26.53], [-1.79, -1.04, 6.98], [-3.59, 6.21, 7.77], [-1.79, 7.26, 8.51], [-3.59, 6.22, 9.92], [-1.8, 7.26, 10.67], [-1.8, -1.04, 11.39], [-1.8, 7.26, 12.86], [-1.8, -1.04, 13.6], [-3.59, 6.22, 14.33], [-1.8, -1.04, 15.8], [-3.59, 6.22, 16.53], [-1.8, 7.26, 17.26], [-3.59, 6.22, 18.73], [-1.8, 7.26, 19.46], [-1.8, -1.04, 20.2], [-1.78, 7.3, 21.74], [-1.79, -1.04, 22.35], [-3.59, 6.22, 23.12], [-1.83, -1.0, 24.47], [-3.59, 6.22, 25.26], [-1.9, 7.23, 26.05], [-6.87, -5.76, 39.1], [-6.87, 1.5, 39.1], [-2.38, 7.2, 39.1], [-2.38, -0.05, 37.07], [-8.37, 2.02, 36.98], [-3.58, 6.17, 36.98], [-6.87, -5.76, 34.97], [-6.87, 1.5, 34.97], [-2.38, 7.2, 34.97], [-2.38, -0.06, 32.95], [-8.36, 2.02, 32.94], [-3.58, 6.16, 32.92], [-6.86, -5.75, 30.9], [-6.86, 1.5, 30.89], [-2.35, 7.22, 30.9], [-2.3, -0.04, 28.78], [-8.32, 2.01, 28.87], [-3.58, 6.17, 28.95], [-3.28, 4.61, 39.1], [-1.48, 2.54, 39.1], [-4.18, 2.01, 39.1], [-5.97, 4.09, 37.07], [-2.98, 3.05, 36.98], [-5.38, 0.98, 36.98], [-3.28, 4.61, 34.97], [-1.48, 2.54, 34.97], [-4.17, 2.02, 34.97], [-5.97, 4.09, 32.95], [-2.98, 3.05, 32.95], [-5.38, 0.98, 32.94], [-3.28, 4.58, 30.9], [-1.48, 2.52, 30.9], [-4.18, 2.0, 30.89], [-6.03, 4.16, 28.79], [-3.0, 3.01, 28.87], [-5.37, 0.97, 28.83], [-5.07, -0.58, 39.1], [-3.28, -2.64, 39.1], [-5.98, -3.17, 39.1], [-7.77, -1.09, 37.07], [-4.77, -2.13, 36.98], [-7.17, -4.2, 36.98], [-5.07, -0.57, 34.97], [-3.28, -2.65, 34.97], [-5.97, -3.17, 34.97], [-7.77, -1.09, 32.95], [-4.77, -2.13, 32.95], [-7.17, -4.21, 32.95], [-5.08, -0.57, 30.9], [-3.31, -2.63, 30.89], [-5.98, -3.17, 30.91], [-7.79, -1.17, 28.79], [-4.81, -2.09, 28.87], [-7.17, -4.2, 28.83]], "relaxed_positions_A": [[-5.39, -1.04, 6.98], [-5.39, -3.12, 7.77], [-3.59, -2.08, 8.51], [-5.39, -3.11, 9.92], [-3.6, -2.08, 10.67], [-5.39, -1.04, 11.39], [-3.59, -2.07, 12.86], [-5.39, -1.04, 13.6], [-5.39, -3.11, 14.33], [-5.39, -1.04, 15.8], [-5.39, -3.11, 16.53], [-3.59, -2.07, 17.26], [-5.39, -3.11, 18.73], [-3.59, -2.07, 19.46], [-5.39, -1.04, 20.2], [-3.62, -2.08, 21.71], [-5.44, -1.04, 22.46], [-5.51, -3.18, 23.17], [-5.54, -1.22, 24.72], [-5.2, -3.27, 25.44], [-3.48, -2.15, 25.98], [-7.18, 2.07, 6.98], [-7.19, -0.01, 7.77], [-5.39, 1.04, 8.51], [-7.18, -0.0, 9.92], [-5.39, 1.03, 10.67], [-7.18, 2.07, 11.39], [-5.39, 1.04, 12.86], [-7.19, 2.07, 13.6], [-7.19, 0.0, 14.33], [-7.19, 2.07, 15.8], [-7.19, 0.0, 16.53], [-5.39, 1.04, 17.26], [-7.19, 0.0, 18.73], [-5.39, 1.04, 19.46], [-7.19, 2.07, 20.2], [-5.39, 1.04, 21.63], [-7.16, 2.11, 22.46], [-7.12, 0.12, 23.21], [-7.27, 2.3, 24.71], [-7.21, 0.13, 25.34], [-5.38, 1.04, 25.9], [-3.59, 2.07, 6.98], [-3.59, -0.01, 7.77], [-1.79, 1.04, 8.51], [-3.59, -0.0, 9.92], [-1.8, 1.03, 10.67], [-3.59, 2.07, 11.39], [-1.8, 1.04, 12.86], [-3.59, 2.07, 13.6], [-3.59, 0.0, 14.33], [-3.59, 2.07, 15.8], [-3.59, 0.0, 16.53], [-1.8, 1.04, 17.26], [-3.59, 0.0, 18.73], [-1.8, 1.04, 19.46], [-3.59, 2.07, 20.2], [-1.84, 0.99, 21.65], [-3.56, 2.03, 22.45], [-3.73, -0.0, 23.2], [-3.35, 2.03, 24.72], [-3.69, -0.09, 25.32], [-2.02, 0.33, 26.51], [-5.39, 5.19, 6.98], [-5.39, 3.1, 7.77], [-3.59, 4.15, 8.51], [-5.39, 3.11, 9.92], [-3.6, 4.15, 10.67], [-5.39, 5.18, 11.39], [-3.59, 4.15, 12.86], [-5.39, 5.19, 13.6], [-5.39, 3.11, 14.33], [-5.39, 5.19, 15.8], [-5.39, 3.11, 16.53], [-3.59, 4.15, 17.26], [-5.39, 3.11, 18.73], [-3.59, 4.15, 19.46], [-5.39, 5.19, 20.2], [-3.57, 4.13, 21.71], [-5.41, 5.21, 22.38], [-5.32, 2.99, 23.2], [-5.45, 5.14, 24.44], [-5.26, 3.07, 25.32], [-3.59, 4.28, 25.98], [-7.18, -4.15, 6.98], [-1.8, 9.33, 7.77], [-7.18, 4.15, 8.51], [-8.98, 3.11, 9.92], [-7.19, 4.15, 10.67], [-7.18, -4.15, 11.39], [-7.19, 4.15, 12.86], [-7.19, -4.15, 13.6], [0.0, 0.0, 14.33], [-7.19, -4.15, 15.8], [0.0, 0.0, 16.53], [-7.19, 4.15, 17.26], [0.0, 0.0, 18.73], [-7.19, 4.15, 19.46], [-7.19, -4.15, 20.2], [-7.12, 4.12, 21.65], [-7.18, -4.15, 22.35], [-7.19, -6.08, 23.17], [-7.18, -4.15, 25.21], [-0.22, -0.09, 25.43], [-6.47, 4.28, 26.5], [-1.79, 5.19, 6.98], [-1.8, 3.1, 7.77], [-7.18, -2.08, 8.51], [-1.8, 3.11, 9.92], [-7.19, -2.08, 10.67], [-1.8, 5.18, 11.39], [-7.19, -2.07, 12.86], [-1.8, 5.19, 13.6], [-1.8, 3.11, 14.33], [-1.8, 5.19, 15.8], [-1.8, 3.11, 16.53], [-7.19, -2.07, 17.26], [-1.8, 3.11, 18.73], [-7.19, -2.07, 19.46], [-1.8, 5.19, 20.2], [-7.2, -2.01, 21.65], [-1.8, 5.16, 22.38], [-1.67, 3.04, 23.16], [-1.73, 5.15, 24.45], [-1.75, 3.35, 25.45], [-7.66, -1.54, 26.51], [-1.79, -1.04, 6.98], [-3.59, 6.21, 7.77], [-1.79, 7.26, 8.51], [-3.59, 6.22, 9.92], [-1.8, 7.26, 10.67], [-1.8, -1.04, 11.39], [-1.8, 7.26, 12.86], [-1.8, -1.04, 13.6], [-3.59, 6.22, 14.33], [-1.8, -1.04, 15.8], [-3.59, 6.22, 16.53], [-1.8, 7.26, 17.26], [-3.59, 6.22, 18.73], [-1.8, 7.26, 19.46], [-1.8, -1.04, 20.2], [-1.79, 7.29, 21.71], [-1.77, -1.04, 22.38], [-3.59, 6.22, 23.12], [-1.81, -0.97, 24.44], [-3.59, 6.22, 25.24], [-1.92, 7.2, 25.97], [-6.88, -5.75, 39.14], [-6.88, 1.51, 39.14], [-2.39, 7.21, 39.14], [-2.39, -0.05, 37.11], [-8.38, 2.03, 37.02], [-3.59, 6.18, 37.02], [-6.88, -5.75, 35.01], [-6.88, 1.51, 35.01], [-2.39, 7.21, 35.01], [-2.38, -0.04, 32.92], [-8.35, 2.02, 32.97], [-3.61, 6.18, 32.91], [-6.86, -5.74, 30.9], [-6.88, 1.52, 30.91], [-2.33, 7.23, 30.89], [-2.3, -0.02, 28.81], [-8.3, 2.01, 28.77], [-3.59, 6.18, 28.96], [-3.29, 4.62, 39.14], [-1.49, 2.55, 39.14], [-4.19, 2.02, 39.14], [-5.98, 4.1, 37.11], [-2.99, 3.06, 37.02], [-5.39, 0.99, 37.02], [-3.29, 4.62, 35.01], [-1.49, 2.55, 35.01], [-4.19, 2.03, 35.01], [-5.99, 4.11, 32.92], [-2.98, 3.06, 32.96], [-5.4, 1.01, 32.94], [-3.28, 4.56, 30.89], [-1.5, 2.52, 30.92], [-4.18, 2.03, 30.87], [-6.05, 4.17, 28.82], [-3.0, 3.02, 28.76], [-5.41, 0.98, 28.81], [-5.08, -0.57, 39.14], [-3.29, -2.63, 39.14], [-5.99, -3.16, 39.14], [-7.78, -1.08, 37.11], [-4.78, -2.12, 37.02], [-7.18, -4.19, 37.02], [-5.08, -0.57, 35.01], [-3.29, -2.64, 35.01], [-5.98, -3.16, 35.01], [-7.78, -1.09, 32.92], [-4.76, -2.12, 32.97], [-7.21, -4.19, 32.96], [-5.08, -0.57, 30.9], [-3.34, -2.61, 30.9], [-5.99, -3.15, 30.91], [-7.8, -1.17, 28.83], [-4.82, -2.06, 28.78], [-7.18, -4.19, 28.82]], "largest_force_eV_per_A": 0.035}, "run_times": ["structure search with the learned potential PET-MAD and D3 (201 atoms): 726 s on 16 vCPUs (AMD EPYC).", "r²SCAN+rVV10 potentials and edges of a bulk crystal in our DFT code (3 atoms): 3 s on 16 vCPUs (AMD EPYC).", "HSE06 band edges of a bulk crystal in our DFT code (3 atoms): 7 s on 16 vCPUs (Intel Xeon).", "r²SCAN+rVV10 relaxation of a slab in our DFT code, 5 runs (54 to 201 atoms): 36 to 1,012 s each on 16 vCPUs (AMD EPYC, Intel Xeon).", "r²SCAN+rVV10 single point of a slab in our DFT code, 2 runs (201 atoms): 258 to 444 s each on 60 vCPUs (Intel Xeon).", "r²SCAN+rVV10 single point of a slab in our DFT code, 3 runs (54 to 147 atoms): 28 to 219 s each on 16 vCPUs (Intel Xeon)."]}